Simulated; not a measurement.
{"series": "Thermal ALD from Ti(N(CH3)2)2Cl2 and SiH2Cl2", "what_changes": "the film or its face", "about": "These values are gathered from the members' own records, and the series may have further members that aren't given here. A pair of members is compared in the methods that have both. The methods disagree on it if two put it in opposite orders, each by more than any stated margin, and it's otherwise too close to tell if one is within that margin. Signs are counted likewise. A percentage is null where the mean size is within the margin. Agreement between methods doesn't show that they're right.", "quantities": [{"quantity": "the lowest temperature at which the precursor by itself goes on depositing its metal, or a carbide, nitride, oxide or phosphide of it, in K", "methods_and_checks": ["Our own mean-field simulations of thermal ALD on one face of the film, every 25 °C from 50 to 650 °C, with rate constants from plane-wave DFT: rev-vdW-DF2's structures and vibrations, and each functional's single points. Doses are 10 Pa of the precursor for 2 s and 100 Pa of each co-reactant for 10 s. optB88-vdW is close kin to rev-vdW-DF2, and RPBE has no dispersion, which can give a molecule a false barrier to landing. The model has only the film's own surface and buries free carbon only where a quantity says so, so it can miss the decomposition that ends a real window. It assumes that by-products never return, so that an uphill cycle can run, that a dose of Si or B limits itself, and that just one layer of a compound film can react in a cycle, and mixes freely. It also assumes that H and a co-reactant's own species don't crowd the precursor's, though in DFT's layers they do. Many windows rest on that, so a note gives rev-vdW-DF2's value with shared crowding where it differs. Each cycle has its own list of steps, whose choice can change a carbon-bearing precursor's growth hundreds of times, and decide whether there is any. A full layer can jam, since a step's products need their whole size in it, which can give a false lack of growth. Growth can be very sensitive to those sizes: making one residue 7% smaller cut one cycle's a hundredfold, and giving fragments that differ only in H their own sizes, in place of one, moved some onsets by over 200 K, in several functionals alike. Growth counts as the film's where it's near its composition, the precursor doesn't go on depositing with its residues, and no one foreign solid stays favoured, with over one atom a nm² of its foreign elements on the face, through all the doses (in unlimited growth, the precursor's) of the last cycle, or of most of the last ones where they swing. One usually is after some dose, so a real film may be impure. Growth doesn't count as self-limited where a longer dose of the precursor, or of a co-reactant with Al or Zn, was found to raise the deposit steeply, to several layers. All four functionals put every checked deposition from a halide, a carbonyl or RuO4 too far uphill, by about half of its enthalpy's mean size, so a lack of growth, or etching, may be false even where they agree. This model missed our pass mark against published processes (70% of each outcome right, and temperatures within 50 K, better than guessing their median and 75% in order). So did an earlier version, whose cases guided its changes. It ran at its own doses, on flat faces, and is fitted to no case, but wasn't built blind to any. Growth counted, self-limited or not, at any temperature that the paper tried, unless one foreign solid stayed favoured. The figures are rev-vdW-DF2's. Its new cases are too few for a pass. Of 6 processes that grew the metal, it grew it in 3, but all of those are just old cases with one more dose. In 6 that grew an oxide or a nitride, it grew no metal, but nothing else either. For 7 precursors, its temperatures of decomposition were a mean 219 K from the published ones (42% of the absolute temperature; +162 K with its sign), or 120 K (23%; +40 K) if their carbon can become graphite, against 85 K for guessing their median. Many of the published ones are only upper bounds, and one is disputed. On the old cases, which are no test of the changes, it grew the metal in 19 of the 24 that did (RPBE in 4, and rev-vdW-DF2 in 2 if every adsorbate crowds every other), and wrongly in 3 of the 11 that didn't. It was off by 78 K (16%; +58 K) in 18 lowest reported temperatures of growth, against 47 K for guessing, and by 267 K (50%; +255 K) in 8 of decomposition, or 126 K (24%; +37 K) with graphite, against 86 K. Temperatures outside 50 to 650 °C count as those ends, and without graphite 9 of the 15 precursors didn't decompose below 650 °C. Most of the processes that grew the metal burn the ligands of Ru, Rh or Ir, and none confirms the model's growth from a chloride, or of a silicide or an aluminide. The model also missed our pass mark on published processes for Co, Cu, Ni, Pt, W and four nitrides, with no silicide or aluminide among them. They were listed beforehand, but the model was then changed after runs on closely related cycles, and a few weren't calculated. In rev-vdW-DF2 it grew the metal in 13 of 15 that did (7 if every adsorbate crowds every other, and 4 in RPBE), though two of those were only a Cu precursor's own decomposition. The count stayed at 13 until more of nitrogen's steps were added, which made it 14, but that came after these results had been seen, so the gain is no test. It grew the metal in just 2 of 12 more that had been set aside as poorer tests. It grew a conducting nitride in 2 of 10 that did, and only from 450 °C. Of 28 that gave an oxide, another nitride or nothing, it wrongly grew the conductor in 11 (4 with that crowding), and nothing in 14. With O₂ or O₃ as the only co-reactant, all 12 processes of Co, Cu, Ni and W really gave oxides, but it gave the metal in 7. It was off by a mean 122 K (23% of the absolute temperature; +89 K with its sign) in 11 lowest reported temperatures of growth, most of all on the nitrides, against 79 K for guessing their median. In 11 temperatures of decomposition, many only bounds and none on Cu or Ni, it was off by 264 K (51%; +264 K), or 135 K (26%; +84 K) with graphite, against 66 K. Those figures count as 650 °C the 2 that didn't grow below that, and the 7 that didn't decompose (1 with graphite)."], "members": [{"member": "C49-TiSi₂(021)", "note": "No temperature can be given in RPBE. With shared crowding, 798 K. Any metal from the precursor by itself grows at this compound face's rates, though it would soon cover the face, so such growth may be false. The precursor's carbon has no sink in the model's main runs, so any that stays shuts the face, and limits the growth by assumption. A lack of deposition by the precursor alone, or a window's upper end, is therefore no sign that it's stable. In the other limit, if its carbon can also become graphite with no barrier, which may be too easy, the precursor alone first goes on depositing at 175 °C in rev-vdW-DF2. Only bare C atoms and chains become graphite, so any other fragments can jam the face, and delay that by over 100 K.", "rev-vdW-DF2": 548.0, "r²SCAN+rVV10": 598.0, "optB88-vdW": 548.0}, {"member": "C54-TiSi₂(111)", "note": "No temperature can be given in RPBE. Any metal from the precursor by itself grows at this compound face's rates, though it would soon cover the face, so such growth may be false. The precursor's carbon has no sink in the model's main runs, so any that stays shuts the face, and limits the growth by assumption. A lack of deposition by the precursor alone, or a window's upper end, is therefore no sign that it's stable. In the other limit, if its carbon can also become graphite with no barrier, which may be too easy, the precursor alone first goes on depositing at 225 °C in rev-vdW-DF2. Only bare C atoms and chains become graphite, so any other fragments can jam the face, and delay that by over 100 K. Near or below the simulated amounts of C*, DFT's layers rebuild the face or react, so their saturation is unsure, and a real face may go on reacting.", "rev-vdW-DF2": 523.0, "r²SCAN+rVV10": 573.0, "optB88-vdW": 548.0}, {"member": "C54-TiSi₂(131)", "note": "No temperature can be given in RPBE. With shared crowding, 823 K. Any metal from the precursor by itself grows at this compound face's rates, though it would soon cover the face, so such growth may be false. The precursor's carbon has no sink in the model's main runs, so any that stays shuts the face, and limits the growth by assumption. A lack of deposition by the precursor alone, or a window's upper end, is therefore no sign that it's stable. In the other limit, if its carbon can also become graphite with no barrier, which may be too easy, the precursor alone first goes on depositing at 500 °C in rev-vdW-DF2. Only bare C atoms and chains become graphite, so any other fragments can jam the face, and delay that by over 100 K.", "rev-vdW-DF2": 773.0, "r²SCAN+rVV10": 848.0, "optB88-vdW": 823.0}, {"member": "Ti₅Si₃(0001)", "note": "With shared crowding, 598 K. Any metal from the precursor by itself grows at this compound face's rates, though it would soon cover the face, so such growth may be false. The precursor's carbon has no sink in the model's main runs, so any that stays shuts the face, and limits the growth by assumption. A lack of deposition by the precursor alone, or a window's upper end, is therefore no sign that it's stable. In the other limit, if its carbon can also become graphite with no barrier, which may be too easy, the precursor alone first goes on depositing at 300 °C in rev-vdW-DF2. Only bare C atoms and chains become graphite, so any other fragments can jam the face, and delay that by over 100 K.", "rev-vdW-DF2": 573.0, "r²SCAN+rVV10": 623.0, "optB88-vdW": 598.0, "RPBE": 673.0}], "agreement": {"margin": 25.0, "all methods but RPBE": {"on_each_member's_sign": {"agree": 4, "disagree": 0}, "on_each_pair's_order": {"agree": 4, "disagree": 0, "too_close_to_tell": 2}}, "all methods": {"on_each_member's_sign": {"agree": 4, "disagree": 0}, "on_each_pair's_order": {"agree": 4, "disagree": 0, "too_close_to_tell": 2}}, "r²SCAN+rVV10 against rev-vdW-DF2": {"on_each_member's_sign": {"agree": 4, "disagree": 0}, "on_each_pair's_order": {"agree": 4, "disagree": 0, "too_close_to_tell": 2}, "mean_difference": 56.2, "mean_absolute_difference_as_percent_of_the_mean_size": 9.3, "mean_absolute_difference_in_changes_between_members_as_percent_of_their_mean_size": 9.7}, "optB88-vdW against rev-vdW-DF2": {"on_each_member's_sign": {"agree": 4, "disagree": 0}, "on_each_pair's_order": {"agree": 4, "disagree": 0, "too_close_to_tell": 2}, "mean_difference": 25.0, "mean_absolute_difference_as_percent_of_the_mean_size": 4.1, "mean_absolute_difference_in_changes_between_members_as_percent_of_their_mean_size": 19.4}}}, {"quantity": "the lowest temperature at which one dose of the precursor by itself leaves a C atom a nm² in broken ligands, in K", "methods_and_checks": ["Our own mean-field simulations of thermal ALD on one face of the film, every 25 °C from 50 to 650 °C, with rate constants from plane-wave DFT: rev-vdW-DF2's structures and vibrations, and each functional's single points. Doses are 10 Pa of the precursor for 2 s and 100 Pa of each co-reactant for 10 s. optB88-vdW is close kin to rev-vdW-DF2, and RPBE has no dispersion, which can give a molecule a false barrier to landing. The model has only the film's own surface and buries free carbon only where a quantity says so, so it can miss the decomposition that ends a real window. It assumes that by-products never return, so that an uphill cycle can run, that a dose of Si or B limits itself, and that just one layer of a compound film can react in a cycle, and mixes freely. It also assumes that H and a co-reactant's own species don't crowd the precursor's, though in DFT's layers they do. Many windows rest on that, so a note gives rev-vdW-DF2's value with shared crowding where it differs. Each cycle has its own list of steps, whose choice can change a carbon-bearing precursor's growth hundreds of times, and decide whether there is any. A full layer can jam, since a step's products need their whole size in it, which can give a false lack of growth. Growth can be very sensitive to those sizes: making one residue 7% smaller cut one cycle's a hundredfold, and giving fragments that differ only in H their own sizes, in place of one, moved some onsets by over 200 K, in several functionals alike. Growth counts as the film's where it's near its composition, the precursor doesn't go on depositing with its residues, and no one foreign solid stays favoured, with over one atom a nm² of its foreign elements on the face, through all the doses (in unlimited growth, the precursor's) of the last cycle, or of most of the last ones where they swing. One usually is after some dose, so a real film may be impure. Growth doesn't count as self-limited where a longer dose of the precursor, or of a co-reactant with Al or Zn, was found to raise the deposit steeply, to several layers. All four functionals put every checked deposition from a halide, a carbonyl or RuO4 too far uphill, by about half of its enthalpy's mean size, so a lack of growth, or etching, may be false even where they agree. This model missed our pass mark against published processes (70% of each outcome right, and temperatures within 50 K, better than guessing their median and 75% in order). So did an earlier version, whose cases guided its changes. It ran at its own doses, on flat faces, and is fitted to no case, but wasn't built blind to any. Growth counted, self-limited or not, at any temperature that the paper tried, unless one foreign solid stayed favoured. The figures are rev-vdW-DF2's. Its new cases are too few for a pass. Of 6 processes that grew the metal, it grew it in 3, but all of those are just old cases with one more dose. In 6 that grew an oxide or a nitride, it grew no metal, but nothing else either. For 7 precursors, its temperatures of decomposition were a mean 219 K from the published ones (42% of the absolute temperature; +162 K with its sign), or 120 K (23%; +40 K) if their carbon can become graphite, against 85 K for guessing their median. Many of the published ones are only upper bounds, and one is disputed. On the old cases, which are no test of the changes, it grew the metal in 19 of the 24 that did (RPBE in 4, and rev-vdW-DF2 in 2 if every adsorbate crowds every other), and wrongly in 3 of the 11 that didn't. It was off by 78 K (16%; +58 K) in 18 lowest reported temperatures of growth, against 47 K for guessing, and by 267 K (50%; +255 K) in 8 of decomposition, or 126 K (24%; +37 K) with graphite, against 86 K. Temperatures outside 50 to 650 °C count as those ends, and without graphite 9 of the 15 precursors didn't decompose below 650 °C. Most of the processes that grew the metal burn the ligands of Ru, Rh or Ir, and none confirms the model's growth from a chloride, or of a silicide or an aluminide. The model also missed our pass mark on published processes for Co, Cu, Ni, Pt, W and four nitrides, with no silicide or aluminide among them. They were listed beforehand, but the model was then changed after runs on closely related cycles, and a few weren't calculated. In rev-vdW-DF2 it grew the metal in 13 of 15 that did (7 if every adsorbate crowds every other, and 4 in RPBE), though two of those were only a Cu precursor's own decomposition. The count stayed at 13 until more of nitrogen's steps were added, which made it 14, but that came after these results had been seen, so the gain is no test. It grew the metal in just 2 of 12 more that had been set aside as poorer tests. It grew a conducting nitride in 2 of 10 that did, and only from 450 °C. Of 28 that gave an oxide, another nitride or nothing, it wrongly grew the conductor in 11 (4 with that crowding), and nothing in 14. With O₂ or O₃ as the only co-reactant, all 12 processes of Co, Cu, Ni and W really gave oxides, but it gave the metal in 7. It was off by a mean 122 K (23% of the absolute temperature; +89 K with its sign) in 11 lowest reported temperatures of growth, most of all on the nitrides, against 79 K for guessing their median. In 11 temperatures of decomposition, many only bounds and none on Cu or Ni, it was off by 264 K (51%; +264 K), or 135 K (26%; +84 K) with graphite, against 66 K. Those figures count as 650 °C the 2 that didn't grow below that, and the 7 that didn't decompose (1 with graphite)."], "members": [{"member": "C49-TiSi₂(021)", "note": "None up to 923 K in RPBE. Perhaps lower in rev-vdW-DF2, r²SCAN+rVV10 and optB88-vdW. Any metal from the precursor by itself grows at this compound face's rates, though it would soon cover the face, so such growth may be false. The precursor's carbon has no sink in the model's main runs, so any that stays shuts the face, and limits the growth by assumption. A lack of deposition by the precursor alone, or a window's upper end, is therefore no sign that it's stable. In the other limit, if its carbon can also become graphite with no barrier, which may be too easy, the precursor alone first goes on depositing at 175 °C in rev-vdW-DF2. Only bare C atoms and chains become graphite, so any other fragments can jam the face, and delay that by over 100 K.", "rev-vdW-DF2": 323.0, "r²SCAN+rVV10": 323.0, "optB88-vdW": 323.0}, {"member": "C54-TiSi₂(111)", "note": "None up to 923 K in RPBE. With shared crowding, 398 K. Any metal from the precursor by itself grows at this compound face's rates, though it would soon cover the face, so such growth may be false. The precursor's carbon has no sink in the model's main runs, so any that stays shuts the face, and limits the growth by assumption. A lack of deposition by the precursor alone, or a window's upper end, is therefore no sign that it's stable. In the other limit, if its carbon can also become graphite with no barrier, which may be too easy, the precursor alone first goes on depositing at 225 °C in rev-vdW-DF2. Only bare C atoms and chains become graphite, so any other fragments can jam the face, and delay that by over 100 K. Near or below the simulated amounts of C*, DFT's layers rebuild the face or react, so their saturation is unsure, and a real face may go on reacting.", "rev-vdW-DF2": 373.0, "r²SCAN+rVV10": 423.0, "optB88-vdW": 423.0}, {"member": "C54-TiSi₂(131)", "note": "Perhaps lower in rev-vdW-DF2, r²SCAN+rVV10, optB88-vdW and RPBE. Any metal from the precursor by itself grows at this compound face's rates, though it would soon cover the face, so such growth may be false. The precursor's carbon has no sink in the model's main runs, so any that stays shuts the face, and limits the growth by assumption. A lack of deposition by the precursor alone, or a window's upper end, is therefore no sign that it's stable. In the other limit, if its carbon can also become graphite with no barrier, which may be too easy, the precursor alone first goes on depositing at 500 °C in rev-vdW-DF2. Only bare C atoms and chains become graphite, so any other fragments can jam the face, and delay that by over 100 K.", "rev-vdW-DF2": 323.0, "r²SCAN+rVV10": 323.0, "optB88-vdW": 323.0, "RPBE": 323.0}, {"member": "Ti₅Si₃(0001)", "note": "Perhaps lower in rev-vdW-DF2, r²SCAN+rVV10, optB88-vdW and RPBE. Any metal from the precursor by itself grows at this compound face's rates, though it would soon cover the face, so such growth may be false. The precursor's carbon has no sink in the model's main runs, so any that stays shuts the face, and limits the growth by assumption. A lack of deposition by the precursor alone, or a window's upper end, is therefore no sign that it's stable. In the other limit, if its carbon can also become graphite with no barrier, which may be too easy, the precursor alone first goes on depositing at 300 °C in rev-vdW-DF2. Only bare C atoms and chains become graphite, so any other fragments can jam the face, and delay that by over 100 K.", "rev-vdW-DF2": 323.0, "r²SCAN+rVV10": 323.0, "optB88-vdW": 323.0, "RPBE": 323.0}], "agreement": {"margin": 25.0, "all methods but RPBE": {"on_each_member's_sign": {"agree": 4, "disagree": 0}, "on_each_pair's_order": {"agree": 3, "disagree": 0, "too_close_to_tell": 3}}, "all methods": {"on_each_member's_sign": {"agree": 4, "disagree": 0}, "on_each_pair's_order": {"agree": 3, "disagree": 0, "too_close_to_tell": 3}}, "r²SCAN+rVV10 against rev-vdW-DF2": {"on_each_member's_sign": {"agree": 4, "disagree": 0}, "on_each_pair's_order": {"agree": 3, "disagree": 0, "too_close_to_tell": 3}, "mean_difference": 12.5, "mean_absolute_difference_as_percent_of_the_mean_size": 3.7, "mean_absolute_difference_in_changes_between_members_as_percent_of_their_mean_size": null}, "optB88-vdW against rev-vdW-DF2": {"on_each_member's_sign": {"agree": 4, "disagree": 0}, "on_each_pair's_order": {"agree": 3, "disagree": 0, "too_close_to_tell": 3}, "mean_difference": 12.5, "mean_absolute_difference_as_percent_of_the_mean_size": 3.7, "mean_absolute_difference_in_changes_between_members_as_percent_of_their_mean_size": null}, "RPBE against rev-vdW-DF2": {"on_each_member's_sign": {"agree": 2, "disagree": 0}, "on_each_pair's_order": {"agree": 0, "disagree": 0, "too_close_to_tell": 1}, "mean_difference": 0.0, "mean_absolute_difference_as_percent_of_the_mean_size": 0.0, "mean_absolute_difference_in_changes_between_members_as_percent_of_their_mean_size": null}}}, {"quantity": "the lowest temperature at which the precursor by itself goes on depositing if its carbon can also become graphite with no barrier, in K", "methods_and_checks": ["Our own mean-field simulations of thermal ALD on one face of the film, every 25 °C from 50 to 650 °C, with rate constants from plane-wave DFT: rev-vdW-DF2's structures and vibrations, and each functional's single points. Doses are 10 Pa of the precursor for 2 s and 100 Pa of each co-reactant for 10 s. optB88-vdW is close kin to rev-vdW-DF2, and RPBE has no dispersion, which can give a molecule a false barrier to landing. The model has only the film's own surface and buries free carbon only where a quantity says so, so it can miss the decomposition that ends a real window. It assumes that by-products never return, so that an uphill cycle can run, that a dose of Si or B limits itself, and that just one layer of a compound film can react in a cycle, and mixes freely. It also assumes that H and a co-reactant's own species don't crowd the precursor's, though in DFT's layers they do. Many windows rest on that, so a note gives rev-vdW-DF2's value with shared crowding where it differs. Each cycle has its own list of steps, whose choice can change a carbon-bearing precursor's growth hundreds of times, and decide whether there is any. A full layer can jam, since a step's products need their whole size in it, which can give a false lack of growth. Growth can be very sensitive to those sizes: making one residue 7% smaller cut one cycle's a hundredfold, and giving fragments that differ only in H their own sizes, in place of one, moved some onsets by over 200 K, in several functionals alike. Growth counts as the film's where it's near its composition, the precursor doesn't go on depositing with its residues, and no one foreign solid stays favoured, with over one atom a nm² of its foreign elements on the face, through all the doses (in unlimited growth, the precursor's) of the last cycle, or of most of the last ones where they swing. One usually is after some dose, so a real film may be impure. Growth doesn't count as self-limited where a longer dose of the precursor, or of a co-reactant with Al or Zn, was found to raise the deposit steeply, to several layers. All four functionals put every checked deposition from a halide, a carbonyl or RuO4 too far uphill, by about half of its enthalpy's mean size, so a lack of growth, or etching, may be false even where they agree. This model missed our pass mark against published processes (70% of each outcome right, and temperatures within 50 K, better than guessing their median and 75% in order). So did an earlier version, whose cases guided its changes. It ran at its own doses, on flat faces, and is fitted to no case, but wasn't built blind to any. Growth counted, self-limited or not, at any temperature that the paper tried, unless one foreign solid stayed favoured. The figures are rev-vdW-DF2's. Its new cases are too few for a pass. Of 6 processes that grew the metal, it grew it in 3, but all of those are just old cases with one more dose. In 6 that grew an oxide or a nitride, it grew no metal, but nothing else either. For 7 precursors, its temperatures of decomposition were a mean 219 K from the published ones (42% of the absolute temperature; +162 K with its sign), or 120 K (23%; +40 K) if their carbon can become graphite, against 85 K for guessing their median. Many of the published ones are only upper bounds, and one is disputed. On the old cases, which are no test of the changes, it grew the metal in 19 of the 24 that did (RPBE in 4, and rev-vdW-DF2 in 2 if every adsorbate crowds every other), and wrongly in 3 of the 11 that didn't. It was off by 78 K (16%; +58 K) in 18 lowest reported temperatures of growth, against 47 K for guessing, and by 267 K (50%; +255 K) in 8 of decomposition, or 126 K (24%; +37 K) with graphite, against 86 K. Temperatures outside 50 to 650 °C count as those ends, and without graphite 9 of the 15 precursors didn't decompose below 650 °C. Most of the processes that grew the metal burn the ligands of Ru, Rh or Ir, and none confirms the model's growth from a chloride, or of a silicide or an aluminide. The model also missed our pass mark on published processes for Co, Cu, Ni, Pt, W and four nitrides, with no silicide or aluminide among them. They were listed beforehand, but the model was then changed after runs on closely related cycles, and a few weren't calculated. In rev-vdW-DF2 it grew the metal in 13 of 15 that did (7 if every adsorbate crowds every other, and 4 in RPBE), though two of those were only a Cu precursor's own decomposition. The count stayed at 13 until more of nitrogen's steps were added, which made it 14, but that came after these results had been seen, so the gain is no test. It grew the metal in just 2 of 12 more that had been set aside as poorer tests. It grew a conducting nitride in 2 of 10 that did, and only from 450 °C. Of 28 that gave an oxide, another nitride or nothing, it wrongly grew the conductor in 11 (4 with that crowding), and nothing in 14. With O₂ or O₃ as the only co-reactant, all 12 processes of Co, Cu, Ni and W really gave oxides, but it gave the metal in 7. It was off by a mean 122 K (23% of the absolute temperature; +89 K with its sign) in 11 lowest reported temperatures of growth, most of all on the nitrides, against 79 K for guessing their median. In 11 temperatures of decomposition, many only bounds and none on Cu or Ni, it was off by 264 K (51%; +264 K), or 135 K (26%; +84 K) with graphite, against 66 K. Those figures count as 650 °C the 2 that didn't grow below that, and the 7 that didn't decompose (1 with graphite)."], "members": [{"member": "C49-TiSi₂(021)", "note": "No temperature can be given in RPBE. With shared crowding, 798 K. Any metal from the precursor by itself grows at this compound face's rates, though it would soon cover the face, so such growth may be false. The precursor's carbon has no sink in the model's main runs, so any that stays shuts the face, and limits the growth by assumption. A lack of deposition by the precursor alone, or a window's upper end, is therefore no sign that it's stable. In the other limit, if its carbon can also become graphite with no barrier, which may be too easy, the precursor alone first goes on depositing at 175 °C in rev-vdW-DF2. Only bare C atoms and chains become graphite, so any other fragments can jam the face, and delay that by over 100 K.", "rev-vdW-DF2": 448.0, "r²SCAN+rVV10": 548.0, "optB88-vdW": 523.0}, {"member": "C54-TiSi₂(111)", "note": "No temperature can be given in RPBE. Any metal from the precursor by itself grows at this compound face's rates, though it would soon cover the face, so such growth may be false. The precursor's carbon has no sink in the model's main runs, so any that stays shuts the face, and limits the growth by assumption. A lack of deposition by the precursor alone, or a window's upper end, is therefore no sign that it's stable. In the other limit, if its carbon can also become graphite with no barrier, which may be too easy, the precursor alone first goes on depositing at 225 °C in rev-vdW-DF2. Only bare C atoms and chains become graphite, so any other fragments can jam the face, and delay that by over 100 K. Near or below the simulated amounts of C*, DFT's layers rebuild the face or react, so their saturation is unsure, and a real face may go on reacting.", "rev-vdW-DF2": 498.0, "r²SCAN+rVV10": 523.0, "optB88-vdW": 498.0}, {"member": "C54-TiSi₂(131)", "note": "No temperature can be given in RPBE. With shared crowding, 823 K. Any metal from the precursor by itself grows at this compound face's rates, though it would soon cover the face, so such growth may be false. The precursor's carbon has no sink in the model's main runs, so any that stays shuts the face, and limits the growth by assumption. A lack of deposition by the precursor alone, or a window's upper end, is therefore no sign that it's stable. In the other limit, if its carbon can also become graphite with no barrier, which may be too easy, the precursor alone first goes on depositing at 500 °C in rev-vdW-DF2. Only bare C atoms and chains become graphite, so any other fragments can jam the face, and delay that by over 100 K.", "rev-vdW-DF2": 773.0, "r²SCAN+rVV10": 773.0, "optB88-vdW": 823.0}, {"member": "Ti₅Si₃(0001)", "note": "With shared crowding, 598 K. Any metal from the precursor by itself grows at this compound face's rates, though it would soon cover the face, so such growth may be false. The precursor's carbon has no sink in the model's main runs, so any that stays shuts the face, and limits the growth by assumption. A lack of deposition by the precursor alone, or a window's upper end, is therefore no sign that it's stable. In the other limit, if its carbon can also become graphite with no barrier, which may be too easy, the precursor alone first goes on depositing at 300 °C in rev-vdW-DF2. Only bare C atoms and chains become graphite, so any other fragments can jam the face, and delay that by over 100 K.", "rev-vdW-DF2": 573.0, "r²SCAN+rVV10": 623.0, "optB88-vdW": 598.0, "RPBE": 673.0}], "agreement": {"margin": 25.0, "all methods but RPBE": {"on_each_member's_sign": {"agree": 4, "disagree": 0}, "on_each_pair's_order": {"agree": 5, "disagree": 0, "too_close_to_tell": 1}}, "all methods": {"on_each_member's_sign": {"agree": 4, "disagree": 0}, "on_each_pair's_order": {"agree": 5, "disagree": 0, "too_close_to_tell": 1}}, "r²SCAN+rVV10 against rev-vdW-DF2": {"on_each_member's_sign": {"agree": 4, "disagree": 0}, "on_each_pair's_order": {"agree": 5, "disagree": 0, "too_close_to_tell": 1}, "mean_difference": 43.8, "mean_absolute_difference_as_percent_of_the_mean_size": 7.6, "mean_absolute_difference_in_changes_between_members_as_percent_of_their_mean_size": 31.0}, "optB88-vdW against rev-vdW-DF2": {"on_each_member's_sign": {"agree": 4, "disagree": 0}, "on_each_pair's_order": {"agree": 5, "disagree": 0, "too_close_to_tell": 1}, "mean_difference": 37.5, "mean_absolute_difference_as_percent_of_the_mean_size": 6.5, "mean_absolute_difference_in_changes_between_members_as_percent_of_their_mean_size": 23.8}}}, {"quantity": "the width of the film's window of self-limited growth up to 400 °C, in K (25 for each temperature in it)", "methods_and_checks": ["Our own mean-field simulations of thermal ALD on one face of the film, every 25 °C from 50 to 650 °C, with rate constants from plane-wave DFT: rev-vdW-DF2's structures and vibrations, and each functional's single points. Doses are 10 Pa of the precursor for 2 s and 100 Pa of each co-reactant for 10 s. optB88-vdW is close kin to rev-vdW-DF2, and RPBE has no dispersion, which can give a molecule a false barrier to landing. The model has only the film's own surface and buries free carbon only where a quantity says so, so it can miss the decomposition that ends a real window. It assumes that by-products never return, so that an uphill cycle can run, that a dose of Si or B limits itself, and that just one layer of a compound film can react in a cycle, and mixes freely. It also assumes that H and a co-reactant's own species don't crowd the precursor's, though in DFT's layers they do. Many windows rest on that, so a note gives rev-vdW-DF2's value with shared crowding where it differs. Each cycle has its own list of steps, whose choice can change a carbon-bearing precursor's growth hundreds of times, and decide whether there is any. A full layer can jam, since a step's products need their whole size in it, which can give a false lack of growth. Growth can be very sensitive to those sizes: making one residue 7% smaller cut one cycle's a hundredfold, and giving fragments that differ only in H their own sizes, in place of one, moved some onsets by over 200 K, in several functionals alike. Growth counts as the film's where it's near its composition, the precursor doesn't go on depositing with its residues, and no one foreign solid stays favoured, with over one atom a nm² of its foreign elements on the face, through all the doses (in unlimited growth, the precursor's) of the last cycle, or of most of the last ones where they swing. One usually is after some dose, so a real film may be impure. Growth doesn't count as self-limited where a longer dose of the precursor, or of a co-reactant with Al or Zn, was found to raise the deposit steeply, to several layers. All four functionals put every checked deposition from a halide, a carbonyl or RuO4 too far uphill, by about half of its enthalpy's mean size, so a lack of growth, or etching, may be false even where they agree. This model missed our pass mark against published processes (70% of each outcome right, and temperatures within 50 K, better than guessing their median and 75% in order). So did an earlier version, whose cases guided its changes. It ran at its own doses, on flat faces, and is fitted to no case, but wasn't built blind to any. Growth counted, self-limited or not, at any temperature that the paper tried, unless one foreign solid stayed favoured. The figures are rev-vdW-DF2's. Its new cases are too few for a pass. Of 6 processes that grew the metal, it grew it in 3, but all of those are just old cases with one more dose. In 6 that grew an oxide or a nitride, it grew no metal, but nothing else either. For 7 precursors, its temperatures of decomposition were a mean 219 K from the published ones (42% of the absolute temperature; +162 K with its sign), or 120 K (23%; +40 K) if their carbon can become graphite, against 85 K for guessing their median. Many of the published ones are only upper bounds, and one is disputed. On the old cases, which are no test of the changes, it grew the metal in 19 of the 24 that did (RPBE in 4, and rev-vdW-DF2 in 2 if every adsorbate crowds every other), and wrongly in 3 of the 11 that didn't. It was off by 78 K (16%; +58 K) in 18 lowest reported temperatures of growth, against 47 K for guessing, and by 267 K (50%; +255 K) in 8 of decomposition, or 126 K (24%; +37 K) with graphite, against 86 K. Temperatures outside 50 to 650 °C count as those ends, and without graphite 9 of the 15 precursors didn't decompose below 650 °C. Most of the processes that grew the metal burn the ligands of Ru, Rh or Ir, and none confirms the model's growth from a chloride, or of a silicide or an aluminide. The model also missed our pass mark on published processes for Co, Cu, Ni, Pt, W and four nitrides, with no silicide or aluminide among them. They were listed beforehand, but the model was then changed after runs on closely related cycles, and a few weren't calculated. In rev-vdW-DF2 it grew the metal in 13 of 15 that did (7 if every adsorbate crowds every other, and 4 in RPBE), though two of those were only a Cu precursor's own decomposition. The count stayed at 13 until more of nitrogen's steps were added, which made it 14, but that came after these results had been seen, so the gain is no test. It grew the metal in just 2 of 12 more that had been set aside as poorer tests. It grew a conducting nitride in 2 of 10 that did, and only from 450 °C. Of 28 that gave an oxide, another nitride or nothing, it wrongly grew the conductor in 11 (4 with that crowding), and nothing in 14. With O₂ or O₃ as the only co-reactant, all 12 processes of Co, Cu, Ni and W really gave oxides, but it gave the metal in 7. It was off by a mean 122 K (23% of the absolute temperature; +89 K with its sign) in 11 lowest reported temperatures of growth, most of all on the nitrides, against 79 K for guessing their median. In 11 temperatures of decomposition, many only bounds and none on Cu or Ni, it was off by 264 K (51%; +264 K), or 135 K (26%; +84 K) with graphite, against 66 K. Those figures count as 650 °C the 2 that didn't grow below that, and the 7 that didn't decompose (1 with graphite)."], "members": [{"member": "C49-TiSi₂(021)", "note": "Any metal from the precursor by itself grows at this compound face's rates, though it would soon cover the face, so such growth may be false. The precursor's carbon has no sink in the model's main runs, so any that stays shuts the face, and limits the growth by assumption. A lack of deposition by the precursor alone, or a window's upper end, is therefore no sign that it's stable. In the other limit, if its carbon can also become graphite with no barrier, which may be too easy, the precursor alone first goes on depositing at 175 °C in rev-vdW-DF2. Only bare C atoms and chains become graphite, so any other fragments can jam the face, and delay that by over 100 K. ", "rev-vdW-DF2": 0.0, "r²SCAN+rVV10": 0.0, "optB88-vdW": 0.0, "RPBE": 0.0}, {"member": "C54-TiSi₂(111)", "note": "Any metal from the precursor by itself grows at this compound face's rates, though it would soon cover the face, so such growth may be false. The precursor's carbon has no sink in the model's main runs, so any that stays shuts the face, and limits the growth by assumption. A lack of deposition by the precursor alone, or a window's upper end, is therefore no sign that it's stable. In the other limit, if its carbon can also become graphite with no barrier, which may be too easy, the precursor alone first goes on depositing at 225 °C in rev-vdW-DF2. Only bare C atoms and chains become graphite, so any other fragments can jam the face, and delay that by over 100 K. Near or below the simulated amounts of C* and Si*, DFT's layers rebuild the face or react, so their saturation is unsure, and a real face may go on reacting.", "rev-vdW-DF2": 0.0, "r²SCAN+rVV10": 0.0, "optB88-vdW": 0.0, "RPBE": 0.0}, {"member": "C54-TiSi₂(131)", "note": "Any metal from the precursor by itself grows at this compound face's rates, though it would soon cover the face, so such growth may be false. The precursor's carbon has no sink in the model's main runs, so any that stays shuts the face, and limits the growth by assumption. A lack of deposition by the precursor alone, or a window's upper end, is therefore no sign that it's stable. In the other limit, if its carbon can also become graphite with no barrier, which may be too easy, the precursor alone first goes on depositing at 500 °C in rev-vdW-DF2. Only bare C atoms and chains become graphite, so any other fragments can jam the face, and delay that by over 100 K. Near or below the simulated amounts of Si*, DFT's layers rebuild the face or react, so their saturation is unsure, and a real face may go on reacting.", "rev-vdW-DF2": 0.0, "r²SCAN+rVV10": 0.0, "optB88-vdW": 0.0, "RPBE": 0.0}, {"member": "Ti₅Si₃(0001)", "note": "Any metal from the precursor by itself grows at this compound face's rates, though it would soon cover the face, so such growth may be false. The precursor's carbon has no sink in the model's main runs, so any that stays shuts the face, and limits the growth by assumption. A lack of deposition by the precursor alone, or a window's upper end, is therefore no sign that it's stable. In the other limit, if its carbon can also become graphite with no barrier, which may be too easy, the precursor alone first goes on depositing at 300 °C in rev-vdW-DF2. Only bare C atoms and chains become graphite, so any other fragments can jam the face, and delay that by over 100 K. In rev-vdW-DF2 at 250 to 400 °C a dose converts or removes nearly all of the main solid in the one layer within reach, so with a deeper reach it might go on.", "rev-vdW-DF2": 0.0, "r²SCAN+rVV10": 0.0, "optB88-vdW": 0.0, "RPBE": 0.0}], "agreement": {"margin": 25.0, "all methods but RPBE": {"on_each_member's_sign": {"agree": 0, "disagree": 0, "too_close_to_tell": 4}, "on_each_pair's_order": {"agree": 0, "disagree": 0, "too_close_to_tell": 6}}, "all methods": {"on_each_member's_sign": {"agree": 0, "disagree": 0, "too_close_to_tell": 4}, "on_each_pair's_order": {"agree": 0, "disagree": 0, "too_close_to_tell": 6}}, "r²SCAN+rVV10 against rev-vdW-DF2": {"on_each_member's_sign": {"agree": 0, "disagree": 0, "too_close_to_tell": 4}, "on_each_pair's_order": {"agree": 0, "disagree": 0, "too_close_to_tell": 6}, "mean_difference": 0.0, "mean_absolute_difference_as_percent_of_the_mean_size": null, "mean_absolute_difference_in_changes_between_members_as_percent_of_their_mean_size": null}, "optB88-vdW against rev-vdW-DF2": {"on_each_member's_sign": {"agree": 0, "disagree": 0, "too_close_to_tell": 4}, "on_each_pair's_order": {"agree": 0, "disagree": 0, "too_close_to_tell": 6}, "mean_difference": 0.0, "mean_absolute_difference_as_percent_of_the_mean_size": null, "mean_absolute_difference_in_changes_between_members_as_percent_of_their_mean_size": null}, "RPBE against rev-vdW-DF2": {"on_each_member's_sign": {"agree": 0, "disagree": 0, "too_close_to_tell": 4}, "on_each_pair's_order": {"agree": 0, "disagree": 0, "too_close_to_tell": 6}, "mean_difference": 0.0, "mean_absolute_difference_as_percent_of_the_mean_size": null, "mean_absolute_difference_in_changes_between_members_as_percent_of_their_mean_size": null}}}]}